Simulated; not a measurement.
{"formula": "EuP6N12H4", "space_group": "Fmm2", "property": "magnetic ground state among collinear orders", "method": {"name": "r²SCAN", "program": "dft", "known_error": "On compounds whose moments are Eu's in our tests, it told rightly whether a magnet has a net moment or is an antiferromagnet in 40 of 65, gave a net moment to 25 of the 51 antiferromagnets, and gave moments to all 6 that have no magnetic order. Its competing phases and elements may have used any of our builds. Put on one zero, their energies agreed within 0.13 meV per atom in nine of ten, but about one magnetic run in fifty ended in another state."}, "notes": ["The moments are spins alone, and a site's is that within a sphere whose radius is about 0.4 of its atom's shortest bond.", "r²SCAN can make the volume of a compound of divalent Eu 5% too small.", "r²SCAN puts europium's filled 4f states too high, so the real gap may be much wider than r²SCAN's."], "caution": "Some of these results are doubtful; see the notes after them.", "structure": {"cell": {"a": 8.69, "b": 22.871, "c": 4.94}, "sites": [["Eu", "4a", 0, 0, 0.0049], ["P", "8c", 0, 0.2143, 0.4459], ["P", "16e", 0.1634, 0.0973, 0.4945], ["N", "8c", 0, 0.0715, 0.5856], ["N", "8c", 0, 0.2283, 0.1267], ["N", "16e", 0.1483, 0.1711, 0.5212], ["N", "16e", 0.1985, 0.0774, 0.1877], ["H", "16e", 0.247, 0.1911, 0.0089]], "relaxed_in": "r²SCAN", "starting_structure": "a guess, made by putting other elements into another crystal's structure, and relaxing or resizing it with learned potentials"}, "values": {"magnetic_order": "ferromagnetic", "kind_of_order_is_decided_in_this_method": false, "net_moment_μB_per_formula_unit": 7.0, "magnetisation_T": 0.33, "site_moments_μB": {"Eu": 6.8}, "list_of_orders": [{"order": "parallel spins", "energy_meV_per_magnetic_atom": 0}, {"order": "spins opposed in none of the Eu–Eu pairs at 4.94 Å, none at 5.00 Å and all at 11.70 Å", "energy_meV_per_magnetic_atom": 0.0}, {"order": "spins opposed in none of the Eu–Eu pairs at 4.94 Å, all at 5.00 Å and all at 11.70 Å", "energy_meV_per_magnetic_atom": 0.0}, {"order": "spins opposed in none of the Eu–Eu pairs at 4.94 Å, all at 5.00 Å and none at 11.70 Å", "energy_meV_per_magnetic_atom": 0.0}, {"order": "spins opposed in all of the Eu–Eu pairs at 4.94 Å, half at 5.00 Å and half at 11.70 Å", "energy_meV_per_magnetic_atom": 0.1}]}, "ground_state": {"method": "r²SCAN", "program": "dft", "energy_above_hull_meV_per_atom": 0}, "notes_on_the_results": {"notes": ["By their coarse meshes of k-points, the list's energies can be several meV off.", "The lowest orders that were compared lie within 1 meV per magnetic atom of each other, so in this method the crystal would order only below about 10 K, if at all, unless other pairs of spins couple more strongly.", "The magnetic order is undecided, since the lowest states are too close to rank with confidence. One of them has opposed spins and no net moment, and the values are for another.", "This is the lowest state found from five collinear starts. The list's distances and energies, per Eu, are from rougher runs with fewer k-points, on the structure relaxed from parallel spins. With the full k-points, and relaxed only where that promised a gain, the best other state lies within 0.1 meV per Eu of it."]}}